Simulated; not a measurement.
{"reaction": "HfCl4 + H → HfCl3 + HCl", "what": "Abstraction in the gas: H takes Cl from Hf.", "about": "One reaction of two uncharged molecules in the gas. The first is a precursor for atomic layer or chemical vapour deposition, a fragment of one or the product of its earlier exchanges, and the other a co-reactant, etchant, by-product or radical that it may meet. Such reactions run where doses overlap, and are only analogues of those on a surface. The reaction was listed by rule, so the same pair may react faster in another way, and its molecules may never have been made. Each is taken as a monomer, though some, such as BH3 and many of Al's, dimerise. Formulas show which atoms are joined, and no multiple bonds.", "method": {"program": "PySCF 2.15.1, in Gaussian basis sets with density fitting. Elements beyond Kr have scalar-relativistic core potentials, and lighter ones no relativity.", "search": "The learned potential OrbMol-v2 searched each molecule's shapes, conformers and spins. It sought the path from random guesses with the bonds half made, and by drawing the free molecules together, and followed each saddle down on both sides. Isomers of one complex are taken to interconvert freely.", "structures": "The lowest few forms of each molecule and the lowest path's saddles were relaxed in ωB97X-D3(BJ), in def2-TZVP with def2-SVP on C and H. So were that path's intermediates, and the reactants' complex and the deepest one where the potential binds them by over 34 kJ/mol, in one whole spin. That functional also gave the harmonic vibrations (by finite differences), the dipoles, the Mayer bond orders and the Hirshfeld charges, whose free atoms are spherical, spin-restricted Hartree–Fock ones.", "energies": "Single points on those structures in def2-TZVPD, with no counterpoise correction. ωB97M-V is the main method, and each molecule has the spin that is lowest in it. Open shells are unrestricted, and so is a singlet saddle, pair's complex or molecule with a partly filled d shell, where ωB97X-D3(BJ) finds that lower. Those states were tested for stability only in that functional, from which the others start. The d⁰ molecules of Cr, Ru and Os were tested too, unless a doubt says otherwise, but are taken as open shells only where all four functionals prefer that by 8 kJ/mol or more, since exact exchange favours it. Other singlet molecules are restricted and untested. r²SCAN has no exact exchange, and usually puts barriers too low. Spin–orbit coupling is left out, but for the levels of free O, OH and halogen atoms, which are from separate first-order PBE0 runs in our DFT code.", "CCSD(T)": "On restricted Hartree–Fock orbitals with a frozen core, in def2-TZVPP, plus MP2's change on going to def2-QZVPP. It isn't extrapolated to a complete basis. Transition metals' outer s and p shells, and the d shells of Ga to Br and In to I, are correlated in these valence bases with no counterpoise correction, which overbinds their saddles and complexes (by up to 26 kJ/mol, or 39%, in a few tests in MP2).", "thermal_terms": "Ideal gases at 1 bar, of rigid rotors with unscaled harmonic vibrations, each in one conformer. The entropy of modes under about 100 cm⁻¹ is damped by Grimme's formula. All the methods share these terms.", "rates": "Transition-state theory from the free reactants over each saddle, with Eckart's tunnelling. That is in series with their meeting, as hard spheres 5 Å across, and with the products' parting, by detailed balance with such a meeting (or for a single product, with its falling apart at kT/h). They're forward rates, in the limit of high pressure, with any complex in a steady state. An error of 10 kJ/mol changes one eightfold at 300 °C. The shared entropies' error can be tenfold too, and isn't in the spread."}, "known_errors": ["Against measurements on small molecules, ωB97M-V missed three of our five marks. Its reaction enthalpies are off by 7 kJ/mol on average (8%) in 27 cases with no transition metal, which passed, and by 20 (24%) in 14 with one, which missed. Its 16 rates of abstraction are off threefold on average, which passed. Its 12 other rates are off twentyfold, and their changes between like cases by 106%, which missed. The worst are its only two of transition metals: Ti(NMe2)4 with NH3 is ten million times too slow, for no known reason, and Fe(CO)4 with H2, which changes spin, 20,000 times too fast. Its 20 activation energies are off by 7 kJ/mol (42%), which missed. In that order CCSD(T), which lacks that Ti case, is off by 6%, 16%, elevenfold, eightfold and 21%. Four more cases have no calculated rate. Nearly all the rates are of silanes and germanes, and none is of Mo, W, Ru, Rh or Ir, nor of an exchange between centres, a silylation, an addition to an oxo or a transfer of O.", "In 47 random cases with a rate, most of them small, a separate search from other random starts gave one over ten times higher in 1 (2%), by 300,000 times, and over ten times lower in 2.", "DFT refines only the potential's lowest saddle for a stage, unless that fails. "], "molecules": {"HfCl4": {"spin": "singlet", "reacting_bonds": ["Hf–Cl 2.31 Å, order 1.17"], "charges_e": ["Hf +0.66"], "dipole_D": 0.0, "symmetry_number": 12}, "H": {"spin": "doublet", "dipole_D": 0.0, "symmetry_number": 1}, "HfCl3": {"spin": "doublet", "charges_e": ["Hf +0.57"], "dipole_D": 0.0, "symmetry_number": 6}, "HCl": {"spin": "singlet", "reacting_bonds": ["H–Cl 1.28 Å, order 0.99"], "dipole_D": 1.26, "symmetry_number": 1}}, "reaction_enthalpy_at_298_K_kJ_mol": {"ωB97M-V": 66.4, "PW6B95-D3(BJ)": 70.0, "PBE0-D3(BJ)": 71.6, "r²SCAN-D4": 71.6, "CCSD(T)": 70.1, "range": "5.2 kJ/mol, 7% of their mean size", "signs": "agree"}, "of_which_zero_point_kJ_mol": 13.5, "reaction_entropy_at_298_K_J_mol_K": 51.5, "ωB97M-V_reaction_free_energy_at_1_bar_kJ_mol": {"100 °C": 47.3, "200 °C": 42.6, "300 °C": 38.1, "400 °C": 34.0}, "paths": [{"whole_spin": "doublet", "tries": 216, "path": "The lowest found. A lower one may exist.", "stages": [{"saddle_between": "the reactants' complex and the products' complex, by descents in DFT", "imaginary_mode_cm-1": "429i", "enthalpy_over_the_free_reactants_at_298_K_kJ_mol": {"ωB97M-V": 70.0, "PW6B95-D3(BJ)": 69.5, "PBE0-D3(BJ)": 67.3, "r²SCAN-D4": 63.0, "CCSD(T)": 74.1, "range": "11.1 kJ/mol, 16% of their mean size", "signs": "agree"}, "of_which_zero_point_kJ_mol": 13.6, "entropy_at_298_K_J_mol_K": -69.0, "parting": ["Hf–Cl 2.78 Å, order 0.37"], "forming": ["H–Cl 1.32 Å, order 0.83"], "other_bonds_between_the_two": ["Hf–H 2.48 Å, order 0.16"], "charge_on_the_first_reactants_atoms_e": -0.12, "spin_on_them": 0.93, "structure_Å": "Hf 0.00 0.00 0.00; Cl 0.35 1.35 1.88; Cl -1.70 0.23 -1.59; Cl 0.06 -2.22 0.67; Cl 1.32 1.99 -1.41; H 1.90 0.81 -1.38"}]}], "rates": {"°C": [100, 200, 300, 400], "log10_rate_constant_cm3_per_molecule_and_s": {"ωB97M-V": [-19.8, -17.6, -16.2, -15.2], "PW6B95-D3(BJ)": [-19.8, -17.6, -16.2, -15.2], "PBE0-D3(BJ)": [-19.5, -17.4, -16.0, -15.0], "r²SCAN-D4": [-18.9, -16.9, -15.6, -14.7], "CCSD(T)": [-20.4, -18.1, -16.6, -15.5], "range": [1.5, 1.2, 1.0, 0.8]}, "ωB97M-V_log10_chance_per_collision": [-11.1, -9.0, -7.6, -6.7], "ωB97M-V_limited_at_300_°C_by": "a saddle", "ωB97M-V_tunnelling_factor_at_the_highest_saddle": [1.1, 1.1, 1.0, 1.0]}, "doubts": ["An open 5d shell has strong spin–orbit coupling, which is left out, and can move these energies by tens of kJ/mol."], "run_times": ["search over shapes, conformers and spins, with the learned potential OrbMol-v2, 3 runs (2 to 5 atoms): 10 to 17 s each on 4 vCPUs (AMD EPYC, Intel Xeon).", "ωB97X-D3(BJ) relaxations and vibrations, and single points in four functionals, in PySCF (5 atoms): 181 s on 8 vCPUs (AMD EPYC).", "ωB97X-D3(BJ) relaxations and vibrations, and single points in four functionals, in PySCF, 2 runs (1 to 2 atoms): 3 to 8 s each on 4 vCPUs (AMD EPYC).", "ωB97X-D3(BJ) relaxations and vibrations, and single points in four functionals, in PySCF (4 atoms): 172 s on 16 vCPUs (AMD EPYC).", "search for a reaction's path, with the learned potential OrbMol-v2, 2 runs (6 atoms): 117 to 120 s each on 16 vCPUs (AMD EPYC, Intel Xeon).", "ωB97X-D3(BJ) saddle search and vibrations, and single points in four functionals, in PySCF (6 atoms): 1,343 s on 8 vCPUs (AMD EPYC).", "CCSD(T) in a triple-zeta basis, and MP2 in that and a quadruple-zeta one, in PySCF (6 atoms): 1,977 s on 16 vCPUs (AMD EPYC).", "CCSD(T) in a triple-zeta basis, and MP2 in that and a quadruple-zeta one, in PySCF, 2 runs (4 to 5 atoms): 256 to 374 s each on 8 vCPUs (AMD EPYC).", "CCSD(T) in a triple-zeta basis, and MP2 in that and a quadruple-zeta one, in PySCF, 2 runs (1 to 2 atoms): 2 to 4 s each on 4 vCPUs (AMD EPYC)."]}